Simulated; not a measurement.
{"formula": "ScRu3B4", "space_group": "Cmcm", "property": "orbital make-up of the electronic states", "method": {"name": "r²SCAN, with Löwdin's projections of the states", "program": "our DFT code", "known_error": "In our tests on 61 crystals, our DFT code and VASP agreed within 0.05 eV on a centre and 1 point on a share nine times in ten, but another choice of orbitals often changes a share by 10 to 60% of itself, and typically moves a centre by 0.1 eV, or by 0.3 for an early metal's d and 0.7 for a metal's p."}, "notes": ["Our DFT code projects the states on free atoms' orbitals, made orthogonal by Löwdin's method, and our own script averages over energy, so counts and shares are approximate.", "A shell's centre is the mean energy of the middle 80% of its filled states, over all its element's atoms, and its marks are the means around their 10% and 90% points. Its count includes its share of the bonds, so a formally empty shell has one too.", "Energies are from the Fermi level, and states are counted down to −12 eV, or −17 for Sc 3d and B 2p. A shell may have gaps between its marks, so its centre is a mean and needn't be a level. Weight in a distant band can pull a mark far out, and the centre too.", "Densities of states are of both spins, and are converged to about 5%, except beside narrow peaks and in dips. Those at the Fermi level are averaged over about 0.1 eV, so beside a steep edge they take in its tail.", "The rest of the states lies in shells that aren't named, such as most elements' outer s, or in no orbital, as between the atoms. Most metals' empty p shells aren't projected on, so their neighbours' counts and shares take in part of that weight.", "The d shell of Sc is wide enough to take in part of the neighbours' states, so its weight in the filled states and at the Fermi level can be too high."], "values": {"filled_shells": {"Sc 3d": {"electrons_per_atom": 1.8, "centre_eV": -2.72, "lower_mark_eV": -6.7, "upper_mark_eV": -0.7}, "Ru 4d": {"electrons_per_atom": 7.1, "centre_eV": -3.47, "lower_mark_eV": -6.8, "upper_mark_eV": -1.1}, "B 2p": {"electrons_per_atom": 2.4, "centre_eV": -4.47, "lower_mark_eV": -8.7, "upper_mark_eV": -1.3}}, "states_at_the_fermi_level_per_eV_per_atom": 0.31, "mean_states_per_eV_per_atom_in_ranges_from_the_fermi_level": {"−1.5 to 0 eV": 0.43, "−0.3 to 0 eV": 0.32, "0 to 0.3 eV": 0.19, "0 to 1.5 eV": 0.3}, "shares_at_the_fermi_level_percent": {"Ru 4d": 74, "B 2p": 14, "Sc 3d": 7, "the rest": 5}, "states_at_the_fermi_level_per_eV_per_atom_of_its_element": {"Sc 3d": 0.17, "Ru 4d": 0.62, "B 2p": 0.089}}, "structure": {"cell": {"a": 2.933, "b": 11.729, "c": 9.742}, "sites": [["Sc", "4a", 0, 0, 0], ["Ru", "4c", 0, 0.4891, 0.25], ["Ru", "8f", 0, 0.2986, 0.6083], ["B", "4c", 0, 0.1299, 0.25], ["B", "4c", 0, 0.8513, 0.25], ["B", "8f", 0, 0.3419, 0.1104]], "relaxed_in": "r²SCAN", "starting_structure": "a guess, made by putting other elements into another crystal's structure, and relaxing or resizing it with learned potentials"}, "ground_state": {"method": "r²SCAN", "program": "our DFT code", "energy_above_hull_meV_per_atom": 53, "magnetic_order": "none"}, "notes_on_the_results": {"notes": ["Within 1.5 eV of the Fermi level the density of states, per eV and atom and averaged over about 0.1 eV, is highest (0.61) at −1.25 eV. Within 1.5 eV of the Fermi level it is lowest (0.086) at +0.55 eV."]}, "run_times": {"this_property": ["Our DFT code, r²SCAN single point with density of states (16 atoms, 576 k-points, 3,703-point k-mesh for the density of states): 51 s on 16 vCPUs (AMD EPYC)."]}}